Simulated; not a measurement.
{"formula": "LaBiRu2O7", "space_group": "Imma", "property": "orbital make-up of the electronic states", "method": {"name": "r²SCAN, with Löwdin's projections of the states", "program": "our DFT code", "known_error": "In our tests on 61 crystals, our DFT code and VASP agreed within 0.05 eV on a centre and 1 point on a share nine times in ten, but another choice of orbitals often changes a share by 10 to 60% of itself, and typically moves a centre by 0.1 eV, or by 0.3 for an early metal's d and 0.7 for a metal's p."}, "notes": ["Our DFT code projects the states on free atoms' orbitals, made orthogonal by Löwdin's method, and our own script averages over energy, so counts and shares are approximate.", "A shell's centre is the mean energy of the middle 80% of its filled states, over all its element's atoms, and its marks are the means around their 10% and 90% points. Its count includes its share of the bonds, so a formally empty shell has one too.", "What a shell has below the lowest energy that is counted, as in the 2s bands of N, O and F, is left out, so its count can be short.", "Energies are from the Fermi level, and states are counted down to −12 eV, or −17 for Bi 6s. A shell may have gaps between its marks, so its centre is a mean and needn't be a level. Weight in a distant band can pull a mark far out, and the centre too.", "Densities of states are of both spins, and are converged to about 5%, except beside narrow peaks and in dips. Those at the Fermi level are averaged over about 0.1 eV, so beside a steep edge they take in its tail.", "The rest of the states lies in shells that aren't named, such as most elements' outer s, or in no orbital, as between the atoms. Most metals' empty p shells aren't projected on, so their neighbours' counts and shares take in part of that weight.", "The d shell of La is wide enough to take in part of the neighbours' states, so its weight in the filled states and at the Fermi level can be too high.", "The f shell of La is empty in the free atom, so its count is mixed in from other states, and its weight in the filled states and at the Fermi level depends much on the projection.", "These states are calculated without spin–orbit coupling, which would split Bi 6p.", "The remaining notes are on the crystal's structure and ground state.", "Without a U, r²SCAN can turn an insulating oxide or halide with moments into a metal.", "The magnetic orders were compared without spin–orbit coupling, which is strong on Ru, and can change which is lowest.", "r²SCAN can give a metal moments that are too large, or that the real one lacks, and can choose the wrong order."], "structure": {"cell": {"a": 7.311, "b": 7.422, "c": 10.391}, "sites": [["La", "4a", 0, 0, 0], ["Bi", "4c", 0.25, 0.25, 0.25], ["Ru", "4b", 0, 0, 0.5], ["Ru", "4d", 0.25, 0.25, 0.75], ["O", "4e", 0, 0.25, 0.127], ["O", "4e", 0, 0.25, 0.4245], ["O", "4e", 0, 0.25, 0.832], ["O", "16j", 0.1985, 0.0457, 0.6278]], "relaxed_in": "r²SCAN", "starting_structure": "a guess, made by putting other elements into another crystal's structure, and relaxing or resizing it with learned potentials"}, "values": {"filled_shells": {"La 5d": {"electrons_per_atom": 1.1, "centre_eV": -4.92, "lower_mark_eV": -7.3, "upper_mark_eV": -2.4}, "La 4f": {"electrons_per_atom": 0.3, "centre_eV": -3.67, "lower_mark_eV": -6.1, "upper_mark_eV": -1.8}, "Bi 6s": {"electrons_per_atom": 1.8, "centre_eV": -9.52, "lower_mark_eV": -11.5, "upper_mark_eV": -2.5}, "Bi 6p": {"electrons_per_atom": 1.3, "centre_eV": -5.2, "lower_mark_eV": -7.0, "upper_mark_eV": -1.2}, "Ru 4d": {"electrons_per_atom": 5.9, "centre_eV": -3.54, "lower_mark_eV": -7.0, "upper_mark_eV": -0.5}, "O 2p": {"electrons_per_atom": 4.8, "centre_eV": -4.41, "lower_mark_eV": -6.8, "upper_mark_eV": -2.2}}, "states_at_the_fermi_level_per_eV_per_atom": 0.2, "mean_states_per_eV_per_atom_in_ranges_from_the_fermi_level": {"−1.5 to 0 eV": 0.42, "−0.3 to 0 eV": 0.35, "0 to 0.3 eV": 0.17, "0 to 1.5 eV": 0.24}, "shares_at_the_fermi_level_percent": {"Ru 4d": 68, "O 2p": 24, "Bi 6p": 4, "Bi 6s": 1, "La 5d": 1, "the rest": 2}, "states_at_the_fermi_level_per_eV_per_atom_of_its_element": {"La 5d": 0.013, "La 4f": 0.006, "Bi 6s": 0.023, "Bi 6p": 0.08, "Ru 4d": 0.73, "O 2p": 0.075}}, "ground_state": {"method": "r²SCAN", "program": "our DFT code", "energy_above_hull_meV_per_atom": 15, "magnetic_order": "ferrimagnetic", "kind_of_order_is_decided_in_this_method": false}, "notes_on_the_results": {"notes": ["Within 1.5 eV of the Fermi level the density of states, per eV and atom and averaged over about 0.1 eV, is highest (0.67) at −1.15 eV. It stays above half of that from −1.68 to −0.73 eV, which reaches beyond those 1.5 eV. Within 1.5 eV of the Fermi level it is lowest (0.002) at the upper end of that range."]}, "run_times": {"this_property": ["Our DFT code, r²SCAN single point with density of states (22 atoms, 6×6×6 k-mesh, 11×11×11 k-mesh for the density of states, spin-polarised): 2.0 min on 16 vCPUs (AMD EPYC)."]}}